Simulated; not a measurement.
{"material": "Im-3m Fe(100) on P4mm BaTiO₃(100)", "family": "metals on semiconductors and insulators", "design": {"substrate": "BaTiO3", "film": "Fe", "fit": 1}, "method": "One abrupt interface between two stoichiometric slabs in vacuum, at 0 K, with the film strained to the substrate. Indices are on the axes of each space group's standard setting. Each crystal was relaxed beforehand in r²SCAN+rVV10 in VASP. The learned potential PET-MAD ranked its faces and endings, and with D3 chose the arrangement, and but for magnetic metals and some other magnets set the film's thinning and inner displacements and each slab's far face, which DFT holds as they are. r²SCAN+rVV10 in our DFT code (PAW, 480 eV, dipole correction) relaxed up to 6 Å on each side of the interface, and the same atoms of each slab alone, for up to three pairs of endings. The values are those of the pair with the highest work of separation less the cost of its two cuts, which is the potential's less what the bare slabs gain in DFT. Band edges are those of the unstrained bulk crystals in HSE06, plus any spin–orbit shift from r²SCAN in VASP, lined up by the atoms' potentials in each slab's middle, and followed to the interface along any field there.", "check_against_measurements": {"summary": "The barriers were compared with published measurements on 249 pairs, whatever face was measured and with a pair's two barriers related by its measured gap, and were 0.45 eV off for electrons and 0.53 for holes (root mean square), with the largest misses on wide gaps. Their differences between two substrates under one metal beat predicting none, though for electrons only narrowly without the gaps of over 5 eV, but those between two metals on one substrate didn't: they were 0.44 eV off against 0.38, though 70% of those measured at 0.2 eV or more had the right sign. The works were compared with those of 62 pairs, mostly from liquid drops on ceramics or glass and then raised by 28% (the median by which the solid metals' calculated surface energies exceed their liquids' measured surface tensions), and were 0.76 J/m² too high on average, most of all on nitrides, SiC and diamond, and their differences were worse than predicting none (1.04 against 0.54 J/m²). The dipole is unchecked. Where two metals' barriers were calculated to differ by 0.65 eV or more, the measured difference was typically a third of that, so a ranking of metals is the calculation's, and may not hold in real contacts. The 25 electron barriers that were calculated at 0.6 eV or less, with 1.5 eV or more for holes, were 0.5 eV too low on average. About a fifth of the library was added after this comparison: most of its magnets, ordered alloys and semimetals, every crystal of over 24 atoms, and those with Pr, Nd or a noble gas. Eleven electron barriers with those metals, seven of them Cr's, were then 0.77 eV off, or 0.43 without Cr on BN, which was 2.2 eV too low. Three more were stopped unfinished.", "properties": {"electron barrier": {"bar": "missed, with an error in a change of substrate of 0.63 eV, against a bar of 0.40 and 1.31 for predicting no change", "least_change_taken_as_resolved": "0.65 eV"}, "hole barrier": {"bar": "missed, with an error in a change of substrate of 0.80 eV, against a bar of 0.40 and 1.71 for predicting no change", "least_change_taken_as_resolved": "0.8 eV"}}, "failed": {"a barrier's change between two metals on one substrate": "an error of 0.44 eV, against a bar of 0.40 and 0.38 for predicting no change", "work of separation": "an error in a change of 1.04 J/m², against a bar of 0.45 and 0.54 for predicting no change"}}, "known_limit": "Against measurements of liquid metals on crystals with a gap, this method's works of separation did worse than predicting no change. They are those of ideal, clean faces, and can be many times the measured ones, above all on diamond, SiC and nitrides.", "warnings": ["Nothing tests how far the two crystals would react in time, or whether this interface could be grown. Other faces, endings or oxygen contents can give very different values."], "substrate": {"formula": "BaTiO3", "space_group": "P4mm", "lattice_lengths_A": [3.976, 3.976, 4.038], "face": "(100)", "cells_in_the_ending": 1, "outer_planes_before_relaxing": "TiO₂, BaO at 2.0 Å", "on_the_relaxed_bare_face": "each element's outermost atom lies at a depth of 0.0 Å for O, 0.1 Å for Ti and 1.9 Å for Ba", "hse06_gap_eV": 3.28, "r2scan_rvv10_gap_without_spin_orbit_coupling_eV": 2.21, "spin_orbit_coupling_included": true, "bare_ionisation_energy_eV": 7.45, "bare_electron_affinity_eV": 4.16}, "film": {"formula": "Fe", "space_group": "Im-3m", "lattice_lengths_A": [2.855, 2.855, 2.855], "face": "(100)", "cells_in_the_ending": 1, "outer_planes_before_relaxing": "Fe, Fe at 1.4 Å, Fe at 2.9 Å", "note": "The lattice lengths are the unstrained crystal's, and the bare levels the strained film's.", "bare_work_function_eV": 3.84}, "fit": "2 cells of Fe(100) on 1 of BaTiO₃(100), with [011] along [010], in 16.1 Å² and 43 atoms; the film is strained by +0.0% and −1.5% in the plane and +0.8% along its normal", "values": {"electron_barrier_eV": 0.82, "hole_barrier_eV": 2.46, "work_of_separation_J_per_m2": 2.89, "shortest_distance_across_A": 1.9, "interface_dipole_eV": -1.14}, "standard_errors": {}, "definitions": {"electron_barrier_eV": "The substrate's conduction edge less the Fermi level.", "hole_barrier_eV": "The Fermi level less the substrate's valence edge.", "work_of_separation_J_per_m2": "The energy to part the interface into two relaxed slabs, with the film still strained.", "shortest_distance_across_A": "The shortest distance between an atom of the substrate and one of the film.", "interface_dipole_eV": "How far joining raises the film's levels against the substrate's, from where a common vacuum level puts them."}, "search": ["the learned potential PET-MAD, with D3's dispersion, relaxed 32 placings of 2 pairs of endings, and has a work of separation of 4.75 J/m² for this one", "BaTiO₃ ends, before relaxing and in one cell of its face, in TiO₂, BaO at 2.0 Å", "the potential has no spin, and was given Cr in place of Fe", "in the search, ferromagnetic Fe kept its bulk's structure throughout"], "other_endings": [], "bonding": "shortest distance across 1.90 Å (Fe–O, the film's atom first); contacts within 1.17 times their covalent radii and 0.7 Å of both atoms' shortest: Fe–O 12.5 per nm² at 1.90–1.91 Å, Fe–Ti 6.2 per nm² at 3.31 Å", "structure": {"cell_A": [[3.976, 0.0, 0.0], [0.0, 4.038, 0.0], [0.0, 0.0, 44.8]], "symbols": "Ba O Ti O O Ba O Ti O O Ba O Ti O O Ba O Ti O O Ba O Ti O O Fe Fe Fe Fe Fe Fe Fe Fe Fe Fe Fe Fe Fe Fe Fe Fe Fe Fe", "substrate_atoms": 25, "positions_from_the_learned_potential_A": [[0.01, 0.02, 6.83], [1.98, 1.97, 6.79], [2.0, 2.07, 8.68], [1.99, 3.97, 8.69], [3.97, 1.98, 8.7], [0.0, 0.01, 10.74], [1.99, 1.97, 10.73], [1.99, 2.09, 12.7], [1.99, 3.95, 12.7], [0.0, 1.97, 12.7], [0.0, 0.01, 14.68], [1.99, 1.97, 14.68], [1.99, 2.09, 16.67], [1.99, 3.95, 16.67], [0.0, 1.97, 16.67], [0.0, 0.01, 18.66], [1.99, 1.97, 18.66], [1.94, 2.09, 20.62], [2.0, 3.95, 20.66], [0.04, 1.97, 20.66], [3.97, 4.03, 22.62], [2.0, 1.98, 22.63], [1.99, 2.0, 24.61], [1.99, 4.01, 24.64], [0.01, 2.0, 24.63], [1.99, 4.02, 38.01], [1.99, 2.0, 36.57], [1.99, 4.02, 35.14], [1.99, 2.0, 33.7], [1.99, 4.02, 32.26], [1.99, 2.0, 30.82], [1.99, 4.02, 29.38], [1.99, 2.0, 27.94], [1.99, 4.02, 26.5], [0.0, 2.0, 38.01], [0.0, 4.02, 36.57], [0.0, 2.0, 35.14], [0.0, 4.02, 33.7], [0.0, 2.0, 32.26], [0.0, 4.02, 30.82], [0.0, 2.0, 29.38], [0.0, 4.02, 27.94], [0.0, 2.0, 26.5]], "relaxed_positions_A": [[0.01, 0.02, 6.83], [1.98, 1.97, 6.79], [2.0, 2.07, 8.68], [1.99, 3.97, 8.69], [3.97, 1.98, 8.7], [0.0, 0.01, 10.74], [1.99, 1.97, 10.73], [1.99, 2.09, 12.7], [1.99, 3.95, 12.7], [0.0, 1.97, 12.7], [0.0, 0.01, 14.68], [1.99, 1.97, 14.68], [1.99, 2.09, 16.67], [1.99, 3.95, 16.67], [0.0, 1.97, 16.67], [0.0, 0.01, 18.66], [1.99, 1.97, 18.66], [1.96, 2.08, 20.65], [2.0, 3.95, 20.65], [0.02, 1.97, 20.65], [3.97, 4.03, 22.63], [1.99, 1.98, 22.62], [1.99, 2.0, 24.6], [1.99, 4.02, 24.62], [0.0, 2.0, 24.62], [1.99, 4.02, 38.01], [1.99, 2.0, 36.57], [1.99, 4.02, 35.14], [1.99, 2.0, 33.7], [1.99, 4.02, 32.26], [1.99, 2.0, 30.83], [1.99, 4.02, 29.38], [1.99, 2.0, 27.91], [1.99, 4.02, 26.52], [0.0, 2.0, 38.01], [0.0, 4.02, 36.57], [0.0, 2.0, 35.14], [0.0, 4.02, 33.7], [0.0, 2.0, 32.26], [0.0, 4.02, 30.84], [0.0, 2.0, 29.38], [0.0, 4.02, 28.0], [0.0, 2.0, 26.53]], "largest_force_eV_per_A": 0.056}, "run_times": ["structure search with the learned potential PET-MAD and D3 (43 atoms): 113 s on 16 vCPUs (AMD EPYC).", "r²SCAN+rVV10 potentials and edges of a bulk crystal in our DFT code (5 atoms): 7 s on 16 vCPUs (Intel Xeon).", "HSE06 band edges of a bulk crystal in our DFT code (5 atoms): 14 s on 16 vCPUs (Intel Xeon).", "r²SCAN+rVV10 relaxation of a slab in our DFT code, 3 runs (18 to 43 atoms): 23 to 584 s each on 16 vCPUs (AMD EPYC, Intel Xeon).", "r²SCAN+rVV10 single point of a slab in our DFT code, 3 runs (18 to 43 atoms): 30 to 581 s each on 16 vCPUs (Intel Xeon)."]}